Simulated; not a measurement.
{"series": "added HX (14.4 per nm²), on bare amorphous Al₂O₃", "what_changes": "the halogen X", "about": "These values are gathered from the members' own records, and the series may have further members that aren't given here. A pair of members is compared in the methods that have both. The methods disagree on it if two put it in opposite orders, each by more than any stated margin, and it's otherwise too close to tell if one is within that margin. Signs are counted likewise. A percentage is null where the mean size is within the margin. Agreement between methods doesn't show that they're right.", "quantities": [{"quantity": "the mean energy of HX(g) → HX(surface, split or whole), in eV", "methods_and_checks": ["r²SCAN+rVV10, on the lowest structures that a search on learned potentials and DFT's relaxations found. A mean or a change counts from the starting surface. RPBE, rev-vdW-DF2 and HSE06 are single points on the r²SCAN+rVV10 structures and lattice, and of those only rev-vdW-DF2 has dispersion. The cell keeps the untreated lattice, so a modified layer can be strained. Energies have no zero-point, thermal or spin–orbit terms, and none is a barrier. These values haven't been checked against measurements."], "members": [{"member": "F", "note": "Back bonds broken in the cell: 18. Added atoms that lie beneath a neighbour, other than H on N, O or a halogen: 5. Atoms other than H, N, O, S and halogens that lie over 1.2 Å from the starting places that they best match: 5 Al (up to 4.4 Å; 4 lifted by over 1.5 Å, and at most 2.6). Still whole: 0 of the 16 HF. New bonds among the surface's own atoms: 7 Al–O. Formed, and still on the surface: 4 H₂O (3 bonded to an atom of the surface). Its own record lists a doubt.", "r²SCAN+rVV10": -1.51, "RPBE": -0.97, "rev-vdW-DF2": -1.33, "HSE06": -1.26}, {"member": "Cl", "note": "Back bonds broken in the cell: 18. Added atoms that lie beneath a neighbour, other than H on N, O or a halogen: 3. Atoms other than H, N, O, S and halogens that lie over 1.2 Å from the starting places that they best match: 7 Al (up to 5.6 Å; 5 lifted by over 1.5 Å, and at most 5.4). Still whole: 1 of the 16 HCl. New bonds among the surface's own atoms: 7 Al–O. Formed, and still on the surface: 2 H₂O (2 bonded to an atom of the surface).", "r²SCAN+rVV10": -0.94, "RPBE": -0.44, "rev-vdW-DF2": -0.83, "HSE06": -0.71}], "agreement": {"margin": 0.03, "all methods": {"on_each_member's_sign": {"agree": 2, "disagree": 0}, "on_each_pair's_order": {"agree": 1, "disagree": 0}}, "RPBE against r²SCAN+rVV10": {"on_each_member's_sign": {"agree": 2, "disagree": 0}, "on_each_pair's_order": {"agree": 1, "disagree": 0}, "mean_difference": 0.52, "mean_absolute_difference_as_percent_of_the_mean_size": 42.4, "mean_absolute_difference_in_changes_between_members_as_percent_of_their_mean_size": 7.0}, "rev-vdW-DF2 against r²SCAN+rVV10": {"on_each_member's_sign": {"agree": 2, "disagree": 0}, "on_each_pair's_order": {"agree": 1, "disagree": 0}, "mean_difference": 0.145, "mean_absolute_difference_as_percent_of_the_mean_size": 11.8, "mean_absolute_difference_in_changes_between_members_as_percent_of_their_mean_size": 12.3}, "HSE06 against r²SCAN+rVV10": {"on_each_member's_sign": {"agree": 2, "disagree": 0}, "on_each_pair's_order": {"agree": 1, "disagree": 0}, "mean_difference": 0.24, "mean_absolute_difference_as_percent_of_the_mean_size": 19.6, "mean_absolute_difference_in_changes_between_members_as_percent_of_their_mean_size": 3.5}}}, {"quantity": "the rise of the vacuum level over the slab's inside, in eV", "methods_and_checks": ["r²SCAN+rVV10, on the lowest structures that a search on learned potentials and DFT's relaxations found. A mean or a change counts from the starting surface. RPBE, rev-vdW-DF2 and HSE06 are single points on the r²SCAN+rVV10 structures and lattice, and of those only rev-vdW-DF2 has dispersion. The cell keeps the untreated lattice, so a modified layer can be strained. Energies have no zero-point, thermal or spin–orbit terms, and none is a barrier. These values haven't been checked against measurements. A rebuilt layer's shift of levels depends on the structure that its search ended in, which all the methods share. In 76 such layers a second search moved it by a mean 22% (0.24 eV) in r²SCAN+rVV10, and by up to 2 eV, with a change of sign. It moved 78 plain overlayers' shifts by a mean 4%, and seven of those by 0.05 to 0.5 eV."], "members": [{"member": "F", "note": "Its own record lists a doubt.", "r²SCAN+rVV10": -0.07, "RPBE": -0.03, "rev-vdW-DF2": -0.1, "HSE06": -0.02}, {"member": "Cl", "r²SCAN+rVV10": 1.7, "RPBE": 1.72, "rev-vdW-DF2": 1.57, "HSE06": 1.76}], "agreement": {"margin": 0.03, "all methods": {"on_each_member's_sign": {"agree": 1, "disagree": 0, "too_close_to_tell": 1}, "on_each_pair's_order": {"agree": 1, "disagree": 0}}, "RPBE against r²SCAN+rVV10": {"on_each_member's_sign": {"agree": 1, "disagree": 0, "too_close_to_tell": 1}, "on_each_pair's_order": {"agree": 1, "disagree": 0}, "mean_difference": 0.03, "mean_absolute_difference_as_percent_of_the_mean_size": 3.4, "mean_absolute_difference_in_changes_between_members_as_percent_of_their_mean_size": 1.1}, "rev-vdW-DF2 against r²SCAN+rVV10": {"on_each_member's_sign": {"agree": 2, "disagree": 0}, "on_each_pair's_order": {"agree": 1, "disagree": 0}, "mean_difference": -0.08, "mean_absolute_difference_as_percent_of_the_mean_size": 9.0, "mean_absolute_difference_in_changes_between_members_as_percent_of_their_mean_size": 5.6}, "HSE06 against r²SCAN+rVV10": {"on_each_member's_sign": {"agree": 1, "disagree": 0, "too_close_to_tell": 1}, "on_each_pair's_order": {"agree": 1, "disagree": 0}, "mean_difference": 0.055, "mean_absolute_difference_as_percent_of_the_mean_size": 6.2, "mean_absolute_difference_in_changes_between_members_as_percent_of_their_mean_size": 0.6}}}, {"quantity": "the energy to take off AlX₃(g), in eV", "methods_and_checks": ["r²SCAN+rVV10. Each value is one local removal from the lowest structure that a search found, with ligands from within 5 Å. What stays behind was only relaxed, so a value is an upper bound, and can jump by several eV between members with the atom that was within reach and how well its hole heals. All the methods share those structures, so their agreement doesn't make such a jump a trend in etching. None has been checked against a measurement. RPBE, rev-vdW-DF2 and HSE06 are single points on the r²SCAN+rVV10 structures and lattice, and of those only rev-vdW-DF2 has dispersion. The cell keeps the untreated lattice, so a modified layer can be strained. Energies have no zero-point, thermal or spin–orbit terms, and none is a barrier."], "members": [{"member": "F", "note": "Bonds cut: 2 Al–F. It had 3 of its 3 ligands already. Its own record lists a doubt.", "r²SCAN+rVV10": 3.15, "RPBE": 1.92, "rev-vdW-DF2": 2.77, "HSE06": 2.53}, {"member": "Cl", "note": "Bonds cut: 1 Al–O. It had 3 of its 3 ligands already. With the rest in its lowest known form it would be 1.52 eV in r²SCAN+rVV10.", "r²SCAN+rVV10": 1.79, "RPBE": 0.42, "rev-vdW-DF2": 1.59, "HSE06": 1.06}], "agreement": {"margin": 0.03, "all methods": {"on_each_member's_sign": {"agree": 2, "disagree": 0}, "on_each_pair's_order": {"agree": 1, "disagree": 0}}, "RPBE against r²SCAN+rVV10": {"on_each_member's_sign": {"agree": 2, "disagree": 0}, "on_each_pair's_order": {"agree": 1, "disagree": 0}, "mean_difference": -1.3, "mean_absolute_difference_as_percent_of_the_mean_size": 52.6, "mean_absolute_difference_in_changes_between_members_as_percent_of_their_mean_size": 10.3}, "rev-vdW-DF2 against r²SCAN+rVV10": {"on_each_member's_sign": {"agree": 2, "disagree": 0}, "on_each_pair's_order": {"agree": 1, "disagree": 0}, "mean_difference": -0.29, "mean_absolute_difference_as_percent_of_the_mean_size": 11.7, "mean_absolute_difference_in_changes_between_members_as_percent_of_their_mean_size": 13.2}, "HSE06 against r²SCAN+rVV10": {"on_each_member's_sign": {"agree": 2, "disagree": 0}, "on_each_pair's_order": {"agree": 1, "disagree": 0}, "mean_difference": -0.675, "mean_absolute_difference_as_percent_of_the_mean_size": 27.3, "mean_absolute_difference_in_changes_between_members_as_percent_of_their_mean_size": 8.1}}}, {"quantity": "the energy to take off H₂O(g), in eV", "methods_and_checks": ["r²SCAN+rVV10. Each value is one local removal from the lowest structure that a search found, with ligands from within 5 Å. What stays behind was only relaxed, so a value is an upper bound, and can jump by several eV between members with the atom that was within reach and how well its hole heals. All the methods share those structures, so their agreement doesn't make such a jump a trend in etching. None has been checked against a measurement. RPBE, rev-vdW-DF2 and HSE06 are single points on the r²SCAN+rVV10 structures and lattice, and of those only rev-vdW-DF2 has dispersion. The cell keeps the untreated lattice, so a modified layer can be strained. Energies have no zero-point, thermal or spin–orbit terms, and none is a barrier."], "members": [{"member": "F", "note": "Bonds cut: none. It had 2 of its 2 ligands already. Its own record lists a doubt.", "r²SCAN+rVV10": 0.92, "RPBE": 0.22, "rev-vdW-DF2": 0.78, "HSE06": 0.64}, {"member": "Cl", "note": "Bonds cut: 2 Al–O and 1 O–H. It had 1 of its 2 ligands, and took 1 from other atoms. With the rest in its lowest known form it would be 1.14 eV in r²SCAN+rVV10.", "r²SCAN+rVV10": 1.65, "RPBE": 0.47, "rev-vdW-DF2": 1.52, "HSE06": 1.05}], "agreement": {"margin": 0.03, "all methods": {"on_each_member's_sign": {"agree": 2, "disagree": 0}, "on_each_pair's_order": {"agree": 1, "disagree": 0}}, "RPBE against r²SCAN+rVV10": {"on_each_member's_sign": {"agree": 2, "disagree": 0}, "on_each_pair's_order": {"agree": 1, "disagree": 0}, "mean_difference": -0.94, "mean_absolute_difference_as_percent_of_the_mean_size": 73.2, "mean_absolute_difference_in_changes_between_members_as_percent_of_their_mean_size": 65.8}, "rev-vdW-DF2 against r²SCAN+rVV10": {"on_each_member's_sign": {"agree": 2, "disagree": 0}, "on_each_pair's_order": {"agree": 1, "disagree": 0}, "mean_difference": -0.135, "mean_absolute_difference_as_percent_of_the_mean_size": 10.5, "mean_absolute_difference_in_changes_between_members_as_percent_of_their_mean_size": 1.4}, "HSE06 against r²SCAN+rVV10": {"on_each_member's_sign": {"agree": 2, "disagree": 0}, "on_each_pair's_order": {"agree": 1, "disagree": 0}, "mean_difference": -0.44, "mean_absolute_difference_as_percent_of_the_mean_size": 34.2, "mean_absolute_difference_in_changes_between_members_as_percent_of_their_mean_size": 43.8}}}]}